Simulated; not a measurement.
{"property": "local vibrational modes of a defect", "host": "diamond", "formula": "C", "defect": "Si on a site of C paired with an interstitial H", "symbol": "Si_C–H_i", "charge": "-1", "space_group_of_the_host": "Fd-3m", "series": ["Local modes of an interstitial H paired with another defect, in diamond", "Local modes of Si_C–H_i in diamond, by charge", "Local modes of Si_C–H_i(-1) across hosts"], "method": "Every value is calculated by DFT, and not measured, in the plane-wave PAW program VASP 6.6.1, and is in the meta-GGA r²SCAN unless it's under another method's name. The cell has 96 sites, on the lattice of r²SCAN in our DFT code, with one mean-value k-point, a cutoff of 500 eV and the PAW files C_GW_new, H_GW and Si. Its charge has a uniform background, and its forces no correction for that. Each run began with a rough one in PBEsol, from neutral atoms, whose mismatch in charge can set off a BRMIX warning there. The form and spin that it starts from were the lowest at this charge in HSE06, in a search of many sites, shapes and spins in our DFT code, on an earlier build, in which this charge is stable for some Fermi levels. That leaves out states whose carrier spreads into the host's bands. Such a search misses a lower form in about 4% of cases. r²SCAN relaxed that start, and moved the light atom (H#1) by ±0.02 Å along three axes. The other force constants began as the perfect supercell's in r²SCAN, with guessed springs for new bonds. Those that a local mode needs were then calculated, by further moves along it, until at least 95% of it lay along calculated moves. That analysis is by our own code. To compare methods, the screened hybrid HSE06 and the GGAs PBEsol and RPBE were each set to relax the defect in that cell, and to move it there along the highest of those modes, up to three (only the highest of a degenerate set), allowing for a small change in their shape. All keep that one lattice. Each method's own would change its values. There is no dispersion term, spin–orbit coupling, temperature or zero-point expansion of the lattice.", "lab_check": "For modes of H, r²SCAN passed a check against 43 measured lines, mostly stretches, in Si, Ge, III–V and II–VI compounds and oxides. Taking the anharmonic fundamental where one is given, it was 3.3% off on average and 12% at worst, and its changes between defects in one host were 15% off, with the right sign in all 61 that were over 3%. Ten of those stretches have only a harmonic value, which was 5% too high on average. With the same anharmonic shifts, HSE06 was about 4% off (mostly too high), PBEsol 6% (mostly too low) and RPBE 3%. Over both H and heavier atoms, 45 isotope shifts were 4.6% off. Most of the measured lines were read in abstracts, reviews and tables, and no mode in a gap of the host's bands was among them.", "known_error": "In 95 defects in oxides, nitrides and other crystals with wide gaps, a cell of about twice this size changed local modes by 0.5% on average and 2.6% at most, but for one that relaxed otherwise. A 2×2×2 k-mesh changed those of about 120 defects by 0.2% on average and 3% at most. Harder PAW files at 950 eV changed 115 defects' modes by 0.5% on average and 7% at most. Moving every atom changed three defects' by at most 0.2%. A mode near a band's edge can count as local in one cell and not in another, and one can be missed if it's weakly localised, above all in a gap, or if it lies mostly on a displaced neighbour. Under 1,000 cm⁻¹ HSE06's values, which come from its forces, are now and then rough. ", "definitions": "A local mode here lies outside the perfect crystal's phonon bands (over 1% above their top, or in a gap and 2.5% clear of them), and has at least 30% of its kinetic energy on the light atoms and their neighbours. The defect's other atoms may have modes of their own, which are given apart, and only where they were calculated and lie over 2% above the bands. The point group is that of the atoms within about 3 Å of the defect, to 0.05 Å. Modes that it makes degenerate are given as one, at their mean, since the cell's shape and its k-points can split them, and can lower the point group too. Wavenumbers are harmonic unless they're called anharmonic, and are for each element's commonest isotope. Whether a mode shows in infrared absorption or Raman scattering isn't calculated. A light atom's force constants and own wavenumbers are with every other atom held, along its three principal axes, and aren't lines of a spectrum. Its quartiles are those of the wavenumbers among which its kinetic energy along that axis is shared once all atoms move. Inside the host's bands these are rough, since they rest mostly on the perfect crystal's force constants, and are no sharp lines. A small v is a vacancy.", "structure_in_r²SCAN": {"shape": "One Si lies on a 4-fold site of C, with 1 H at 1.39 Å and 4 C at 1.74 to 1.77 Å. One H lies between the sites, with 1 Si at 1.39 Å and 9 C at 1.61 to 1.93 Å. Those two atoms are 1.39 Å apart.", "point_group": "C3v", "atoms_Å": {"H#1": "0.000 0.000 0.000", "Si#2": "-0.804 0.800 -0.801", "C#3": "-0.894 -0.951 0.948", "C#4": "0.946 -0.956 -0.896", "C#5": "0.952 0.894 0.953"}, "largest_force_left_eV/Å": 0.006}, "electrons_in_r²SCAN": {"net_spin_μB": 0, "least_gap_within_one_spin_at_the_k_point_eV": 2.67, "energies_of_other_net_spins_above_it_unrelaxed_eV": {"2 μB": 2.81}}, "top_of_the_host's_phonon_bands_in_r²SCAN": "1349 cm⁻¹, from the force constants of a perfect cell of 216 sites.", "local_modes": [{"r²SCAN_wavenumber_cm⁻¹": 2756, "degeneracy": 1, "lies": "104% above the host's phonon bands", "motion": "It mainly stretches Si#2–H#1.", "shares_of_its_kinetic_energy": {"H#1": 0.97}, "moves_for_a_longest_of_1": {"H#1": "0.59 -0.57 0.57"}, "changes_of_bonds_with_those_moves": {"H#1–Si#2": 1.03, "H#1–C#3": -0.34, "H#1–C#4": -0.36, "H#1–C#5": -0.37}, "direction_of_H#1's_move": "1° from a ⟨111⟩ direction", "isotopes_in_r²SCAN": [{"change": "D in place of H at H#1", "wavenumber_cm⁻¹": 1976, "shift_cm⁻¹": -780.0, "ratio_of_H's_to_D's": 1.395}], "by_method_cm⁻¹": {"r²SCAN": 2756, "HSE06": 2800, "PBEsol": 2637, "RPBE": 2682}, "methods'_range_as_%_of_their_mean": 6.0}, {"r²SCAN_wavenumber_cm⁻¹": 1896, "degeneracy": 2, "split_in_this_cell_into_cm⁻¹": [1901, 1890], "lies": "41% above the host's phonon bands", "shares_of_its_kinetic_energy": {"H#1": 0.94}, "isotopes_in_r²SCAN": [{"change": "D in place of H at H#1", "no_value": "It then mixes with other modes, or no longer counts as local."}], "by_method_cm⁻¹": {"r²SCAN": 1901, "HSE06": 1930, "PBEsol": 1845, "RPBE": 1867}, "methods'_range_as_%_of_their_mean": 4.5}], "light_atoms_in_r²SCAN": [{"atom": "H#1", "neighbours_Å": {"Si#2": 1.389, "C#3": 1.613, "C#4": 1.617, "C#5": 1.617}, "principal_axes": [{"axis": "-0.59 0.57 -0.57", "force_constant_eV/Å²": 27.5, "own_wavenumber_cm⁻¹": 2725, "quartiles_cm⁻¹": [2760, 2760, 2760]}, {"axis": "0.40 0.82 0.40", "force_constant_eV/Å²": 12.9, "own_wavenumber_cm⁻¹": 1863, "quartiles_cm⁻¹": [1900, 1900, 1900]}, {"axis": "0.70 0.01 -0.71", "force_constant_eV/Å²": 12.7, "own_wavenumber_cm⁻¹": 1851, "quartiles_cm⁻¹": [1890, 1890, 1890]}], "harmonic_zero_point_energy_saved_by_D_meV": 116}], "bonds_by_method_Å": {"H#1–Si#2": {"r²SCAN": 1.389, "HSE06": 1.387, "PBEsol": 1.413, "RPBE": 1.403}}, "host_crystal": {"primitive_cell_Å": ["0.0000 1.7799 -1.7799", "-1.7799 -1.7799 0.0000", "0.0000 1.7799 1.7799"], "supercell_matrices": {"96 sites": [[2, 4, 4], [0, 4, 1], [-2, 0, 3]]}}, "run_times": ["r²SCAN relaxation, force constants and local modes, in VASP, in the small cell (97 atoms): 1,506 s on 16 vCPUs (Intel Xeon).", "HSE06 relaxation and displacements, in VASP, in the small cell (97 atoms): 966 s on 16 vCPUs (Intel Xeon).", "PBEsol relaxation and displacements, in VASP, in the small cell (97 atoms): 202 s on 16 vCPUs (AMD EPYC).", "RPBE relaxation and displacements, in VASP, in the small cell (97 atoms): 176 s on 16 vCPUs (Intel Xeon).", "r²SCAN single point at another spin, in VASP, in the small cell (97 atoms): 132 s on 16 vCPUs (AMD EPYC)."]}